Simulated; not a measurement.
{"series": "Adsorption of the compounds MF4 on fluorinated α-Al₂O₃(0001), with 15.3 bridging F per nm²", "what_changes": "the central atom M", "about": "These values are gathered from the members' own records, and the series may have further members that aren't given here. A pair of members is compared in the methods that have both. The methods disagree on it if two put it in opposite orders, each by more than any stated margin, and it's otherwise too close to tell if one is within that margin. Signs are counted likewise. A percentage is null where the mean size is within the margin. Agreement between methods doesn't show that they're right.", "quantities": [{"quantity": "adsorption energy, in eV", "methods_and_checks": ["Plane-wave PAW DFT, with one adsorbate in a periodic slab's cell. A learned potential proposed the poses, r²SCAN+rVV10 relaxed the best, and the other functionals took its lowest structure, which they relaxed again on metals and left as it was elsewhere, so another form may be lower in them. Each value is for the lowest structure found in which the adsorbate stays whole, counted from the clean slab and the free adsorbate, and is negative for binding. A member that reacted in every start, or in effect in its lowest structure, is missing. Reactions weren't searched for and no barrier was calculated, so a member with no remark on a lower product may be only metastable too. Members can also differ in their cell, as each one's coverage shows, and unlike surfaces in their slab's thickness and in how fully they're ended."], "members": [{"member": "CF4", "note": "0.7 per nm²; no bond to the surface; its class is unchecked against measurements", "r²SCAN+rVV10": -0.21, "rev-vdW-DF2": -0.14, "RPBE-D3": -0.11, "HSE06-D3": -0.15, "ωB97M-V": -0.19}, {"member": "SiF4", "note": "0.7 per nm²; no bond to the surface; its class is unchecked against measurements", "r²SCAN+rVV10": -0.26, "rev-vdW-DF2": -0.18, "RPBE-D3": -0.21, "HSE06-D3": -0.26, "ωB97M-V": -0.24}, {"member": "SF4", "note": "0.7 per nm²; no bond to the surface; its class is unchecked against measurements", "r²SCAN+rVV10": -0.28, "rev-vdW-DF2": -0.21, "RPBE-D3": -0.21, "HSE06-D3": -0.27, "ωB97M-V": -0.27}, {"member": "TiF4", "note": "0.7 per nm²; no bond to the surface; its class is unchecked against measurements", "r²SCAN+rVV10": -0.3, "rev-vdW-DF2": -0.18, "RPBE-D3": -0.24, "HSE06-D3": -0.33, "ωB97M-V": -0.27}], "agreement": {"margin": 0.05, "all methods": {"on_each_member's_sign": {"agree": 4, "disagree": 0}, "on_each_pair's_order": {"agree": 1, "disagree": 0, "too_close_to_tell": 5}}, "rev-vdW-DF2 against r²SCAN+rVV10": {"on_each_member's_sign": {"agree": 4, "disagree": 0}, "on_each_pair's_order": {"agree": 1, "disagree": 0, "too_close_to_tell": 5}, "mean_difference": 0.085, "mean_absolute_difference_as_percent_of_the_mean_size": 32.4, "mean_absolute_difference_in_changes_between_members_as_percent_of_their_mean_size": null}, "RPBE-D3 against r²SCAN+rVV10": {"on_each_member's_sign": {"agree": 4, "disagree": 0}, "on_each_pair's_order": {"agree": 2, "disagree": 0, "too_close_to_tell": 4}, "mean_difference": 0.07, "mean_absolute_difference_as_percent_of_the_mean_size": 26.7, "mean_absolute_difference_in_changes_between_members_as_percent_of_their_mean_size": null}, "HSE06-D3 against r²SCAN+rVV10": {"on_each_member's_sign": {"agree": 4, "disagree": 0}, "on_each_pair's_order": {"agree": 2, "disagree": 0, "too_close_to_tell": 4}, "mean_difference": 0.01, "mean_absolute_difference_as_percent_of_the_mean_size": 9.5, "mean_absolute_difference_in_changes_between_members_as_percent_of_their_mean_size": null}, "ωB97M-V against r²SCAN+rVV10": {"on_each_member's_sign": {"agree": 4, "disagree": 0}, "on_each_pair's_order": {"agree": 2, "disagree": 0, "too_close_to_tell": 4}, "mean_difference": 0.02, "mean_absolute_difference_as_percent_of_the_mean_size": 7.6, "mean_absolute_difference_in_changes_between_members_as_percent_of_their_mean_size": null}}}]}